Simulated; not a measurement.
{"property": "ideal shear strength", "host": "In", "host_structure": "body-centred tetragonal", "load": "shear on (0 1 1) along [1 0 0]", "series": ["Ideal strengths of body-centred tetragonal In", "The ideal strength of body-centred tetragonal crystals in shear on (0 1 1) along [1 0 0]"], "definition": "The crystal's (0 1 1) planes, whose normal is z, are sheared evenly towards [1 0 0], which is x, with its atoms and the other five stresses relaxed. The ideal strength is the first peak of the true stress against the engineering strain, along a path that keeps the cell's periodicity and the symmetry that the load leaves. It is an upper bound for a crystal with no defects, and real ones usually fail far below it.", "method": "r²SCAN, PBEsol and RPBE each relaxed the crystal and followed its own path, in VASP 6.6.1 (a patched build), in a cell of 1 atom with 27,000 k-points and Methfessel–Paxton smearing of 0.4 eV. All values are from plane waves to 600 eV and the PAW dataset In_d_GW. Stresses were corrected for the basis's Pulay stress. An optimiser of ours relaxed whatever the load's symmetry leaves free, until what was left should change the stress by about 1% or 0.02 GPa, though a point, even the peak, can be some 6% high where the crystal is about to give way. The highest point was then nudged, within that symmetry, and relaxed again more tightly. A fall of under 2% or 0.12 GPa isn't counted as a peak. The peak is the highest calculated point, so its strain can be off by half a step, and its stress can be about 2% low. The runs had no spin. There is no spin–orbit coupling, zero-point motion or temperature.", "known_errors": "On the cases calculated so far, the main method missed its check against published measurements, most of them taken from abstracts or at second hand: a crystal's lowest limit in shear differed from the stress at an indenter's first pop-in by 38% (1.9 GPa) at the median of 22 crystals, and was the higher in 12, and the order was right in 83% of the pairs whose measurements differ by over 30%. In a sample of cases, a finer k-mesh with less smearing moved most peaks by under 1%, but several metals' by up to 7%. Where a curve pauses, the mesh can also decide whether that pause counts as the first peak, and so change the value severalfold. Single points in a second code, our DFT code, on the same structures gave most peak stresses within 2%, and all over 1 GPa within 6%. A metal's first slope is less certain than its peak. ", "doubts": ["Some of these results are doubtful; see the notes after them."], "peak_stress_GPa": {"r2SCAN": 0.29, "PBEsol": 0.14, "RPBE": 0.46}, "agreement": "The methods span 0.32 GPa, or 108% of their mean size.", "strain_at_the_peak_percent": {"r2SCAN": 7.4, "PBEsol": 3.5, "RPBE": 20.0}, "how_the_path_ends": {"r2SCAN": "The stress falls steeply or the crystal gives way between the peak and a strain of 7.9%.", "PBEsol": "The stress falls steeply or the crystal gives way between the peak and a strain of 3.9%. It then rises again, to at least 0.21 GPa at a strain of 10.5%.", "RPBE": "The stress passes through a smooth peak."}, "earlier_instability": "Whether a distortion that the path forbids sets in earlier wasn't tested.", "peak_stress_over_modulus_under_this_load_r2SCAN": 0.049, "unstrained_crystal": {"space_group": "I4/mmm (139)", "conventional_cell_to_which_the_indices_refer": {"r2SCAN": {"a_ang": 3.227, "c_ang": 5.043}, "PBEsol": {"a_ang": 3.222, "c_ang": 4.916}, "RPBE": {"a_ang": 3.437, "c_ang": 4.865}}, "modulus_under_this_load_from_the_elastic_constants_r2SCAN_GPa": 6.0, "the_same_from_a_parabola_through_the_path's_first_three_points_r2SCAN_GPa": 6.5, "structure_r2SCAN": {"cell_ang": [[-1.614, -1.254, 2.718], [1.614, -2.994, 0.0], [1.614, 2.994, 0.0]], "atoms_ang": ["In 0.000 0.000 0.000"]}}, "path_r2SCAN": {"columns": ["strain_percent", "stress_GPa", "energy_meV_per_atom", "volume_change_percent", "strain_along_z_percent", "the_In–In_bond_that_stretches_most_ang"], "rows": ["0.0 | 0.0 | 0.0 | 0.0 | 0.0 | 3.401", "1.4 | 0.09 | 0.1 | 0.0 | 0.0 | 3.422", "3.5 | 0.2 | 0.6 | 0.1 | 0.2 | 3.46", "5.2 | 0.27 | 1.3 | 0.2 | 0.6 | 3.506", "6.1 | 0.28 | 1.7 | 0.2 | 0.8 | 3.531", "7.0 | 0.29 | 2.1 | 0.3 | 1.0 | 3.555", "7.4 | 0.29 | 2.3 | 0.4 | 1.2 | 3.57", "7.9 | 0.25 | 2.5 | 0.5 | 1.2 | 3.59"]}, "path_PBEsol_strain_percent_and_stress_GPa": "0.0 0.0; 1.4 0.07; 2.4 0.11; 3.0 0.13; 3.5 0.14; 3.9 0.14", "path_RPBE_strain_percent_and_stress_GPa": "0.0 0.0; 1.4 0.02; 3.5 0.03; 7.0 0.11; 10.5 0.24; 14.0 0.37; 17.5 0.44; 20.0 0.46; 21.0 0.45; 21.4 0.42; 21.9 0.01; 22.8 0.0; 24.5 0.01", "at_the_highest_stress_r2SCAN": {"space_group": "P-1 (2)", "stresses_xx_yy_zz_yz_xz_xy_GPa_tension_positive": [-0.01, -0.02, 0.0, 0.01, 0.29, -0.01], "bonds_in_the_cell_with_their_lengths_unstrained_and_here_ang": ["1 In–In: 3.40 to 3.57", "1 In–In: 3.40 to 3.48", "1 In–In: 3.23 to 3.24", "1 In–In: 3.23 to 3.19", "2 In–In: 3.40 to 3.32"], "structure": {"cell_ang": [[-1.325, -1.3, 2.751], [1.762, -3.0, 0.0], [1.432, 3.0, 0.0]], "atoms_ang": ["In 0.000 0.000 0.000"]}}, "notes_on_the_results": {"doubts": ["The peak in r²SCAN, PBEsol and RPBE is under 1.5 GPa. The k-mesh can move a metal's stress by a few tenths of a GPa, so it is rough, and may be a ripple that hides a later peak.", "The functionals peak at very different strains, so they may not fail in the same way."]}, "run_times": ["r²SCAN relaxation of the crystal, in VASP (1 atoms): 994 s on 16 vCPUs (AMD EPYC).", "r²SCAN relaxations along the path, in VASP, 14 runs (1 atoms): 1,400 to 17,347 s each on 16 vCPUs (AMD EPYC, Intel Xeon).", "r²SCAN phonons and stiffness of the unstrained crystal, in VASP (32 atoms): 9,486 s on 32 vCPUs (AMD EPYC).", "PBEsol relaxation of the crystal, in VASP (1 atoms): 241 s on 16 vCPUs (AMD EPYC).", "PBEsol relaxations along the path, in VASP, 6 runs (1 atoms): 1,868 to 4,256 s each on 16 vCPUs (AMD EPYC, Intel Xeon).", "RPBE relaxation of the crystal, in VASP (1 atoms): 546 s on 16 vCPUs (AMD EPYC).", "RPBE relaxations along the path, in VASP, 11 runs (1 atoms): 1,242 to 7,733 s each on 16 vCPUs (AMD EPYC, Intel Xeon)."]}